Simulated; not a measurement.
{"formula": "Ba2Pt9Ga16", "space_group": "Immm", "property": "orbital make-up of the electronic states", "method": {"name": "r²SCAN, with Löwdin's projections of the states", "program": "our DFT code", "known_error": "In our tests on 61 crystals, our DFT code and VASP agreed within 0.05 eV on a centre and 1 point on a share nine times in ten, but another choice of orbitals often changes a share by 10 to 60% of itself, and typically moves a centre by 0.1 eV, or by 0.3 for an early metal's d and 0.7 for a metal's p."}, "notes": ["Our DFT code projects the states on free atoms' orbitals, made orthogonal by Löwdin's method, and our own script averages over energy, so counts and shares are approximate.", "A shell's centre is the mean energy of the middle 80% of its filled states, over all its element's atoms, and its marks are the means around their 10% and 90% points. Its count includes its share of the bonds, so a formally empty shell has one too.", "Energies are from the Fermi level, and states are counted down to −12 eV, or −17 for Ba 5p, Ga 4s and Ga 4p. A shell may have gaps between its marks, so its centre is a mean and needn't be a level. Weight in a distant band can pull a mark far out, and the centre too.", "Densities of states are of both spins, and are converged to about 5%, except beside narrow peaks and in dips. Those at the Fermi level are averaged over about 0.1 eV, so beside a steep edge they take in its tail.", "The rest of the states lies in shells that aren't named, such as most elements' outer s, or in no orbital, as between the atoms. Most metals' empty p shells aren't projected on, so their neighbours' counts and shares take in part of that weight.", "The empty d shell of Ba is projected on for the shares, and not for the counts.", "The d shell of Ba is wide enough to take in part of the neighbours' states, so its weight at the Fermi level can be too high.", "These states are calculated without spin–orbit coupling, which would split Ba 5p and Pt 5d."], "values": {"filled_shells": {"Ba 5p": {"electrons_per_atom": 5.9, "centre_eV": -13.3, "lower_mark_eV": -13.5, "upper_mark_eV": -11.4}, "Pt 5d": {"electrons_per_atom": 9.0, "centre_eV": -3.83, "lower_mark_eV": -5.8, "upper_mark_eV": -2.2}, "Ga 4s": {"electrons_per_atom": 1.1, "centre_eV": -6.68, "lower_mark_eV": -9.9, "upper_mark_eV": -1.6}, "Ga 4p": {"electrons_per_atom": 2.1, "centre_eV": -4.01, "lower_mark_eV": -8.8, "upper_mark_eV": -0.6}}, "states_at_the_fermi_level_per_eV_per_atom": 0.36, "mean_states_per_eV_per_atom_in_ranges_from_the_fermi_level": {"−1.5 to 0 eV": 0.39, "−0.3 to 0 eV": 0.34, "0 to 0.3 eV": 0.35, "0 to 1.5 eV": 0.26}, "shares_at_the_fermi_level_percent": {"Ga 4p": 54, "Pt 5d": 21, "Ba 5d": 9, "Ga 4s": 9, "the rest": 7}, "states_at_the_fermi_level_per_eV_per_atom_of_its_element": {"Ba 5d": 0.44, "Pt 5d": 0.22, "Ga 4s": 0.053, "Ga 4p": 0.33}}, "structure": {"cell": {"a": 4.143, "b": 12.634, "c": 18.435}, "sites": [["Ba", "4i", 0, 0, 0.2255], ["Pt", "2a", 0, 0, 0], ["Pt", "4h", 0, 0.2324, 0.5], ["Pt", "4j", 0.5, 0, 0.3781], ["Pt", "8l", 0, 0.3057, 0.3448], ["Ga", "4g", 0, 0.3896, 0], ["Ga", "4j", 0.5, 0, 0.0846], ["Ga", "8l", 0, 0.1159, 0.3902], ["Ga", "8l", 0, 0.1704, 0.0745], ["Ga", "8l", 0, 0.3047, 0.2059]], "relaxed_in": "r²SCAN", "starting_structure": "a guess, made by putting other elements into another crystal's structure, and relaxing or resizing it with learned potentials"}, "ground_state": {"method": "r²SCAN", "program": "our DFT code", "energy_above_hull_meV_per_atom": 5, "magnetic_order": "none"}, "notes_on_the_results": {"notes": ["Within 1.5 eV of the Fermi level the density of states, per eV and atom and averaged over about 0.1 eV, is highest (0.45) at −1.00 eV. Within 1.5 eV of the Fermi level it is lowest (0.18) at +1.35 eV."]}, "run_times": {"this_property": ["Our DFT code, r²SCAN single point with density of states, 2 runs (27 atoms, 9×9×9 k-mesh, 17×17×17 k-mesh for the density of states): 11 to 16 min each on 16 vCPUs (Intel Xeon).", "Of these, the runs added for the analysis of the shells (methods run: r²SCAN) used 4.3 vCPU-hours.", "Of these, the runs added for the analysis of the Fermi level (methods run: r²SCAN) used 3.0 vCPU-hours.", "A calculation may also rest on runs that weren't added for it."]}}